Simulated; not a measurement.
{"formula": "Ba3Rh2IrO9", "space_group": "R-3m", "property": "plasma frequency and Fermi velocity", "method": {"name": "r²SCAN", "program": "The DFT code and BoltzTraP2 26.3.1", "known_error": "In our tests on 28 metals, its plasma frequencies missed the measured ones by 13% in the median and were mostly too high, most of all in the magnets Fe and FeSn, at 1.7 and 2.6 times the measured."}, "notes": ["BoltzTraP2 interpolated the bands from 299 irreducible k-points. The sums over the Fermi surface are at 300 K, without spin–orbit coupling. The plasma frequency is Drude's, unscreened. All electrons are taken to have one mean free path λ, which isn't calculated. Correlations that make electrons heavier are left out.", "These are the figures of the magnetic order that is given, and can change much with that order.", "The remaining notes are on the crystal's structure and ground state.", "Without a U, r²SCAN can turn an insulating oxide or halide with moments into a metal.", "r²SCAN can give a metal moments that are too large, or that the real one lacks, and can choose the wrong order."], "caution": "The crystal's structure or ground state is in some doubt; see the notes after the results.", "structure": {"cell": {"a": 5.774, "c": 21.695}, "sites": [["Ba", "3a", 0, 0, 0], ["Ba", "6c", 0, 0, 0.224], ["Rh", "6c", 0, 0, 0.3851], ["Ir", "3b", 0, 0, 0.5], ["O", "9e", 0.5, 0, 0], ["O", "18h", 0.1571, 0.8429, 0.5572]], "relaxed_in": "r²SCAN", "starting_structure": "a guess, made by putting other elements into another crystal's structure, and relaxing or resizing it with learned potentials"}, "values": {"plasma_frequency_eV": 0.91, "rms_fermi_velocity_1e5_m_per_s": 1.02, "resistivity_times_mean_free_path_1e-16_ohm_m2": 64.4, "lowest_plasma_frequency_eV": 0.9, "highest_plasma_frequency_eV": 0.92, "resistivity_times_mean_free_path_along_best_axis_1e-16_ohm_m2": 63.5, "resistivity_times_mean_free_path_along_worst_axis_1e-16_ohm_m2": 66.3, "spin_polarisation_of_current_percent": -96}, "ground_state": {"method": "r²SCAN", "program": "dft", "energy_above_hull_meV_per_atom": 17, "magnetic_order": "ferromagnetic"}, "notes_on_the_results": {"notes": ["The plasma frequency is 0.90 eV in the ab plane and 0.92 along c, with a root mean square of 0.91.", "The resistivity times λ is 63.5 × 10⁻¹⁶ Ω m² in the ab plane and 66.3 along c, with a harmonic mean of 64.4.", "The mean plasma frequency is 0.13 eV for the majority spin and 0.90 eV for the minority spin, which add in squares. In these sums the two spins have 0.01 and 0.41 states per eV and atom, with root-mean-square velocities of 0.89 and 1.02 × 10⁵ m/s. With one relaxation time, the current's spin polarisation is 96%, in favour of the minority spin.", "The remaining notes are on the crystal's structure and ground state.", "The Rh ions lie on a symmetry axis and, by a rough count from the net moment, may have their d level partly filled. Uniform strains that split it led to no clearly lower state, but no run started from a Jahn–Teller distortion that alternates from ion to ion. So r²SCAN could have missed a gap that needs such a distortion, or an order of the orbitals or charges."]}, "run_times": {"this_property": ["r²SCAN single point with band energies, 5 runs (15 atoms, 784 k-points, spin-polarised): from 25 s (bands at 49 k-points) to 47 s (bands at 320 k-points) on 16 vCPUs (AMD EPYC), summing to 3.2 min.", "BoltzTraP2, band interpolation and Boltzmann transport, 3 runs (15 atoms, 11 bands): from 3 s (49 irreducible k-points) to 3 s (299 irreducible k-points) on 4 vCPUs (AMD EPYC), summing to 9 s.", "Together these used 53 vCPU-minutes."]}}